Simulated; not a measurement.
{"material": "amorphous Si₆₈Y₂₅Al₇ oxide", "family": "silicate, aluminate and oxynitride glasses", "design": {"Al": 7, "Mg": 0, "Sr": 0, "La": 0, "Y": 25, "Sc": 0, "Ta": 0, "Ti": 0, "nitrogen": 0}, "nominal_atomic_percent": {"Si": 23.94, "Y": 8.8, "Al": 2.46, "O": 64.79}, "method": "One small cell of this glass, which a learned potential quenched from the melt. r²SCAN in the DFT code relaxed the atoms without spin, in a cell whose volume the potential had set, and HSE06 was run on the result. A gap lies between a cell's highest filled and lowest empty levels at Γ, so tail and defect states count. The formation energy is from the elements' crystals and O₂ and N₂ molecules, with no correction. The quench is many orders of magnitude faster than any real melt's, and the glass has no hydrogen or pores, so a deposited film may be denser or lighter. This composition may crystallise or unmix when it is really melted.", "check_against_measurements": "None of these values has been checked against measurements.", "atoms_in_the_cell": {"Al": 2, "O": 50, "Si": 19, "Y": 6}, "shows_crystalline_order": false, "formation_energy_ev_per_atom": -3.101, "r2scan_gap_ev": 4.787, "hse06_gap_ev": 5.916, "relaxation": {"converged": true, "steps": 8, "energy_change_ev": -0.081, "largest_force_left_ev_per_angstrom": 0.016}, "structure_from_the_learned_potential": {"cubic_cell_side_angstrom": 10.32, "positions_angstrom": {"Al": [[4.858, 6.478, 0.033], [3.048, 8.621, 5.423]], "O": [[6.113, 5.196, 0.263], [1.375, 8.553, 1.137], [3.863, 5.939, 8.884], [8.96, 4.989, 9.494], [3.66, 10.276, 5.836], [4.779, 1.991, 7.189], [0.499, 5.427, 7.712], [0.234, 6.77, 3.2], [1.378, 7.955, 5.851], [9.7, 2.643, 8.617], [7.537, 9.072, 8.326], [7.207, 4.235, 3.124], [1.058, 1.801, 2.81], [4.698, 2.912, 10.272], [8.423, 4.177, 6.964], [7.02, 3.295, 8.87], [0.912, 1.986, 0.204], [7.144, 2.941, 1.023], [5.591, 7.991, 9.926], [5.164, 4.849, 6.606], [5.163, 9.692, 7.885], [1.548, 1.347, 7.867], [5.316, 6.522, 3.821], [9.174, 4.959, 4.766], [2.587, 3.57, 1.485], [0.572, 3.441, 5.777], [3.342, 8.43, 3.638], [3.86, 6.682, 1.523], [6.196, 3.102, 5.306], [9.435, 7.356, 8.214], [1.083, 10.173, 4.789], [7.958, 6.809, 3.075], [3.982, 7.462, 6.243], [6.994, 1.56, 3.369], [0.119, 4.181, 1.652], [2.668, 5.913, 3.645], [1.41, 6.121, 9.67], [6.366, 0.516, 5.769], [9.73, 9.417, 9.758], [2.774, 5.467, 6.914], [2.002, 3.682, 8.893], [3.445, 3.131, 5.321], [5.908, 7.011, 7.593], [9.325, 8.889, 2.107], [8.603, 2.168, 5.342], [9.281, 8.473, 4.755], [9.737, 6.915, 0.412], [3.489, 1.029, 1.543], [9.847, 9.608, 7.02], [4.94, 3.013, 2.52]], "Si": [[2.081, 5.225, 8.387], [6.544, 2.896, 2.557], [9.297, 3.628, 5.678], [4.386, 6.229, 7.224], [3.896, 2.555, 1.352], [10.105, 6.167, 9.075], [10.133, 8.517, 0.728], [4.992, 0.425, 6.694], [6.045, 8.419, 8.444], [9.248, 7.732, 3.3], [6.151, 3.609, 10.189], [9.125, 8.922, 8.313], [8.538, 3.733, 8.495], [0.196, 9.082, 5.627], [0.986, 2.378, 8.935], [4.784, 3.298, 6.154], [7.074, 1.745, 4.986], [1.073, 2.839, 1.595], [3.912, 6.888, 3.205]], "Y": [[8.433, 5.218, 1.562], [1.606, 6.003, 1.631], [6.914, 5.591, 4.816], [1.147, 5.674, 5.272], [2.042, 10.155, 2.519], [1.917, 1.709, 5.81]]}}, "structure_relaxed_by_dft": {"cubic_cell_side_angstrom": 10.32, "positions_angstrom": {"Al": [[4.88, 6.519, 0.038], [3.061, 8.595, 5.427]], "O": [[6.129, 5.223, 0.285], [1.351, 8.574, 1.139], [3.891, 5.955, 8.908], [8.954, 4.996, 9.487], [3.674, 10.262, 5.81], [4.729, 1.984, 7.137], [0.478, 5.399, 7.704], [0.247, 6.799, 3.206], [1.371, 7.931, 5.818], [9.7, 2.647, 8.618], [7.551, 9.065, 8.27], [7.22, 4.246, 3.148], [1.074, 1.804, 2.817], [4.704, 2.945, 10.267], [8.396, 4.155, 6.946], [7.02, 3.322, 8.882], [0.895, 1.98, 0.229], [7.148, 2.973, 1.044], [5.636, 8.021, 9.924], [5.162, 4.833, 6.623], [5.165, 9.675, 7.86], [1.525, 1.298, 7.91], [5.303, 6.482, 3.864], [9.21, 4.959, 4.785], [2.579, 3.59, 1.465], [0.57, 3.399, 5.809], [3.345, 8.397, 3.645], [3.877, 6.697, 1.531], [6.16, 3.108, 5.271], [9.461, 7.354, 8.198], [1.094, 10.181, 4.798], [7.966, 6.807, 3.093], [3.96, 7.432, 6.27], [6.976, 1.57, 3.361], [0.125, 4.195, 1.684], [2.669, 5.878, 3.625], [1.408, 6.091, 9.668], [6.376, 0.525, 5.761], [9.718, 9.415, 9.751], [2.778, 5.429, 6.942], [1.993, 3.649, 8.886], [3.409, 3.176, 5.291], [5.917, 7.003, 7.59], [9.297, 8.886, 2.098], [8.591, 2.176, 5.313], [9.275, 8.484, 4.751], [9.738, 6.921, 0.406], [3.497, 1.059, 1.523], [9.875, 9.606, 7.012], [4.939, 3.053, 2.506]], "Si": [[2.042, 5.185, 8.377], [6.536, 2.913, 2.573], [9.308, 3.616, 5.679], [4.381, 6.212, 7.253], [3.892, 2.586, 1.344], [10.109, 6.163, 9.071], [10.113, 8.524, 0.73], [4.996, 0.422, 6.677], [6.062, 8.415, 8.422], [9.254, 7.748, 3.296], [6.157, 3.634, 10.206], [9.142, 8.924, 8.299], [8.539, 3.739, 8.491], [0.211, 9.078, 5.612], [0.976, 2.35, 8.958], [4.748, 3.308, 6.12], [7.062, 1.759, 4.973], [1.074, 2.849, 1.608], [3.918, 6.861, 3.213]], "Y": [[8.422, 5.216, 1.571], [1.599, 6.056, 1.633], [6.93, 5.593, 4.839], [1.16, 5.646, 5.27], [2.075, 10.167, 2.512], [1.935, 1.689, 5.861]]}}, "run_times": ["a learned potential's quench at 7 K/ps in LAMMPS, 4 melts to a run, 4 runs (398 to 403 atoms): 3,030 to 3,310 s each on 4 vCPUs (AMD EPYC).", "a learned potential's quench of 6 small cells in LAMMPS (82 atoms): 284 s on 4 vCPUs (AMD EPYC).", "r²SCAN relaxation, 6 runs (77 to 82 atoms): 20 to 55 s each on 16 vCPUs (AMD EPYC, Intel Xeon).", "r²SCAN single point, 6 runs (77 to 82 atoms): 7 to 10 s each on 16 vCPUs (AMD EPYC, Intel Xeon).", "HSE06 single point, 6 runs (77 to 82 atoms): 11 to 27 s each on 16 vCPUs (AMD EPYC)."]}